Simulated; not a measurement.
{"reaction": "MoCl6 + H2 → MoHCl5 + HCl", "what": "Exchange of Cl in molybdenum hexachloride with H2, in the gas", "about": "Each species is calculated as one uncharged molecule in vacuum, in its lowest form found, whatever its form in a real solid, liquid or vapour. Molecules are chosen to fill series, and some have never been made.", "series": ["Exchange of X in MoX6 with H2, in the gas", "Exchange of Cl in MoCl6 with a co-reactant, in the gas"], "method": {"program": "The DFT code, in Gaussian basis sets, with all electrons and scalar relativity (X2C).", "structures": "Shapes, conformers and spins were searched with the learned potential OrbMol-v2. The lowest few of each spin were then relaxed in PBE0-D3(BJ), which also gave the harmonic vibrations. That used x2c-TZVPPall on C and H, and the energies' basis on other atoms."}, "no_result": "No intact minimum of MoHCl5 was found: in PBE0-D3(BJ) it rearranged as it relaxed, with 1 Cl–H bond formed and 1 Mo–H bond broken.", "run_times": ["search over shapes, conformers and spins, with the learned potential OrbMol-v2, 4 runs (2 to 7 atoms): 9 to 24 s each on 4 vCPUs (AMD EPYC).", "PBE0-D3(BJ) relaxations and vibrations, in the DFT code (7 atoms): 336 s on 8 vCPUs (AMD EPYC).", "single points in four functionals, with PBE0's charges and bond orders, in the DFT code (7 atoms): 182 s on 8 vCPUs (AMD EPYC).", "PBE0-D3(BJ) relaxations and vibrations, in the DFT code, 3 runs (2 to 7 atoms): 3 to 799 s each on 4 vCPUs (AMD EPYC).", "single points in four functionals, with PBE0's charges and bond orders, in the DFT code, 2 runs (2 atoms): 8 to 10 s each on 4 vCPUs (AMD EPYC)."]}